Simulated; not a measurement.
{"material": "C2/m TaSb₂(001) on F-43m CdS(110)", "family": "metals on semiconductors and insulators", "design": {"substrate": "CdS F-43m", "film": "TaSb2", "fit": 1}, "method": "One abrupt interface between two stoichiometric slabs in vacuum, at 0 K, with the film strained to the substrate. Indices are on the axes of each space group's standard setting. Each crystal was relaxed beforehand in r²SCAN+rVV10 in VASP. The learned potential PET-MAD ranked its faces and endings, and with D3 chose the arrangement, and but for magnetic metals and some other magnets set the film's thinning and inner displacements and each slab's far face, which DFT holds as they are. r²SCAN+rVV10 in our DFT code (PAW, 480 eV, dipole correction) relaxed up to 6 Å on each side of the interface, and the same atoms of each slab alone, for up to three pairs of endings. The values are those of the pair with the highest work of separation less the cost of its two cuts, which is the potential's less what the bare slabs gain in DFT. Band edges are those of the unstrained bulk crystals in HSE06, plus any spin–orbit shift from r²SCAN in VASP, lined up by the atoms' potentials in each slab's middle, and followed to the interface along any field there.", "check_against_measurements": {"summary": "The barriers were compared with published measurements on 249 pairs, whatever face was measured and with a pair's two barriers related by its measured gap, and were 0.45 eV off for electrons and 0.53 for holes (root mean square), with the largest misses on wide gaps. Their differences between two substrates under one metal beat predicting none, though for electrons only narrowly without the gaps of over 5 eV, but those between two metals on one substrate didn't: they were 0.44 eV off against 0.38, though 70% of those measured at 0.2 eV or more had the right sign. The works were compared with those of 62 pairs, mostly from liquid drops on ceramics or glass and then raised by 28% (the median by which the solid metals' calculated surface energies exceed their liquids' measured surface tensions), and were 0.76 J/m² too high on average, most of all on nitrides, SiC and diamond, and their differences were worse than predicting none (1.04 against 0.54 J/m²). The dipole is unchecked. Where two metals' barriers were calculated to differ by 0.65 eV or more, the measured difference was typically a third of that, so a ranking of metals is the calculation's, and may not hold in real contacts. The 25 electron barriers that were calculated at 0.6 eV or less, with 1.5 eV or more for holes, were 0.5 eV too low on average. About a fifth of the library was added after this comparison: most of its magnets, ordered alloys and semimetals, every crystal of over 24 atoms, and those with Pr, Nd or a noble gas. Eleven electron barriers with those metals, seven of them Cr's, were then 0.77 eV off, or 0.43 without Cr on BN, which was 2.2 eV too low. Three more were stopped unfinished.", "properties": {"electron barrier": {"bar": "missed, with an error in a change of substrate of 0.63 eV, against a bar of 0.40 and 1.31 for predicting no change", "least_change_taken_as_resolved": "0.65 eV"}, "hole barrier": {"bar": "missed, with an error in a change of substrate of 0.80 eV, against a bar of 0.40 and 1.71 for predicting no change", "least_change_taken_as_resolved": "0.8 eV"}}, "failed": {"a barrier's change between two metals on one substrate": "an error of 0.44 eV, against a bar of 0.40 and 0.38 for predicting no change", "work of separation": "an error in a change of 1.04 J/m², against a bar of 0.45 and 0.54 for predicting no change"}}, "known_limit": "Against measurements of liquid metals on crystals with a gap, this method's works of separation did worse than predicting no change. They are those of ideal, clean faces, and can be many times the measured ones, above all on diamond, SiC and nitrides. Our DFT code often warns that a k-mesh, which is shifted off Γ, lacks the crystal's symmetry. For 107 bulk crystals with that warning, the HSE06 gaps were within 0.1 eV of VASP's. Its effect on the slabs is untested.", "warnings": ["Nothing tests how far the two crystals would react in time, or whether this interface could be grown. Other faces, endings or oxygen contents can give very different values."], "caution": "Some of these results are doubtful; see the notes after them.", "substrate": {"formula": "CdS", "space_group": "F-43m", "lattice_lengths_A": [5.862, 5.862, 5.862], "face": "(110)", "cells_in_the_ending": 1, "outer_planes_before_relaxing": "CdS, CdS at 2.1 Å", "on_the_relaxed_bare_face": "each element's outermost atom lies at a depth of 0.0 Å for S and 0.7 Å for Cd", "hse06_gap_eV": 2.11, "r2scan_rvv10_gap_without_spin_orbit_coupling_eV": 1.5, "spin_orbit_coupling_included": true, "bare_ionisation_energy_eV": 6.69, "bare_electron_affinity_eV": 4.58}, "film": {"formula": "TaSb2", "space_group": "C2/m", "lattice_lengths_A": [10.245, 3.672, 8.328], "face": "(001)", "cells_in_the_ending": 1, "outer_planes_before_relaxing": "Ta, Sb at 0.6 Å, Sb at 2.2 Å, Ta at 2.7 Å", "on_the_relaxed_bare_face": "each element's outermost atom lies at a depth of 0.0 Å for Sb and 0.2 Å for Ta", "note": "The lattice lengths are the unstrained crystal's, and the bare levels the strained film's.", "bare_work_function_eV": 3.81}, "fit": "4 cells of TaSb₂(001) on 3 of CdS(110), with [010] along [1-1-2], in 72.9 Å² and 114 atoms; the film is strained by −0.9% and −2.2% in the plane and +1.2% along its normal", "values": {"electron_barrier_eV": -0.05, "hole_barrier_eV": 2.16, "work_of_separation_J_per_m2": 1.79, "shortest_distance_across_A": 2.41, "interface_dipole_eV": -0.73}, "standard_errors": {"electron_barrier_eV": 0.2, "hole_barrier_eV": 0.2, "interface_dipole_eV": 0.2}, "definitions": {"electron_barrier_eV": "The substrate's conduction edge less the Fermi level.", "hole_barrier_eV": "The Fermi level less the substrate's valence edge.", "work_of_separation_J_per_m2": "The energy to part the interface into two relaxed slabs, with the film still strained.", "shortest_distance_across_A": "The shortest distance between an atom of the substrate and one of the film.", "interface_dipole_eV": "How far joining raises the film's levels against the substrate's, from where a common vacuum level puts them.", "standard_errors": "Rough allowances for tied endings, a field in a slab, charge in r²SCAN's bands or a semimetal's gap on the k-mesh. They aren't statistical, and leave out the method's own error."}, "search": ["the learned potential PET-MAD, with D3's dispersion, relaxed 96 placings of 3 pairs of endings, and has a work of separation of 1.91 J/m² for this one", "CdS ends, before relaxing and in one cell of its face, in CdS, CdS at 2.1 Å", "TaSb₂ ends, before relaxing and in one cell of its face, in Ta, Sb at 0.6 Å, Sb at 2.2 Å, Ta at 2.7 Å"], "other_endings": ["in the same DFT with TaSb₂ ending in Sb, Ta at 2.0 Å, Sb at 2.5 Å, which ranks 1.05 J/m² behind: electron barrier 0.48 eV, hole barrier 1.63 eV, dipole −0.36 eV and work of separation 0.62 J/m², with a bare work function of 4.70 eV for TaSb₂ and Sb–S nearest across (its joined cell's furthest atom, of Sb, moved 1.22 Å; less sure, for a rearranged joined cell and a rearranged bare slab)"], "bonding": "shortest distance across 2.41 Å (Ta–S, the film's atom first); contacts within 1.17 times their covalent radii and 0.7 Å of both atoms' shortest: Ta–S 8.2 per nm² at 2.41–2.69 Å, Ta–Cd 5.5 per nm² at 2.86–2.90 Å, Sb–Cd 4.1 per nm² at 3.09–3.20 Å", "structure": {"cell_A": [[4.145, 5.862, 0.0], [-8.29, 5.862, 0.0], [0.0, 0.0, 50.4]], "symbols": "Cd S Cd S Cd S Cd S Cd S Cd S Cd S Cd S Cd S Cd S Cd S Cd S Cd S Cd S Cd S Cd S Cd S Cd S Cd S Cd S Cd S Cd S Cd S Cd S Cd S Cd S Cd S Cd S Cd S Cd S Cd S Cd S Cd S Sb Sb Ta Sb Sb Ta Sb Sb Ta Sb Sb Ta Sb Sb Ta Sb Sb Ta Sb Sb Ta Sb Sb Ta Sb Sb Ta Sb Sb Ta Sb Sb Ta Sb Sb Ta Sb Sb Ta Sb Sb Ta Sb Sb Ta Sb Sb Ta", "substrate_atoms": 66, "positions_from_the_learned_potential_A": [[-4.14, 6.3, 8.1], [-2.06, 7.45, 7.45], [-2.07, 8.83, 9.55], [-4.14, 10.28, 9.72], [-4.14, 5.91, 11.78], [-2.07, 7.37, 11.69], [-2.07, 8.79, 13.79], [-4.15, 10.26, 13.79], [-4.15, 5.86, 15.86], [-2.07, 7.33, 15.86], [-2.07, 8.79, 17.94], [-4.15, 10.26, 17.94], [-4.15, 5.86, 20.01], [-2.07, 7.33, 20.01], [-2.07, 8.79, 22.08], [-4.15, 10.26, 22.08], [-4.06, 5.93, 24.07], [-2.05, 7.45, 24.34], [-2.27, 9.22, 26.21], [-4.44, 10.55, 26.11], [-3.16, 5.26, 28.23], [-2.81, 9.52, 28.77], [0.01, 0.44, 8.1], [-6.21, 7.45, 7.45], [2.08, 2.96, 9.55], [0.01, 4.42, 9.72], [0.0, 0.05, 11.78], [-6.21, 7.37, 11.69], [2.07, 2.93, 13.79], [0.0, 4.4, 13.79], [0.0, 0.0, 15.86], [-6.22, 7.33, 15.86], [2.07, 2.93, 17.94], [0.0, 4.4, 17.94], [0.0, 0.0, 20.01], [-6.22, 7.33, 20.01], [2.07, 2.93, 22.08], [0.0, 4.4, 22.08], [0.01, 0.13, 23.98], [-6.16, 7.33, 24.19], [-5.98, 8.54, 26.41], [0.15, 4.08, 26.03], [-0.07, 0.45, 28.07], [-5.14, 6.98, 28.43], [0.01, 6.3, 8.1], [-2.06, 1.59, 7.45], [-2.07, 2.96, 9.55], [-4.14, 4.42, 9.72], [0.0, 5.91, 11.78], [-2.07, 1.51, 11.69], [-2.07, 2.93, 13.79], [-4.15, 4.4, 13.79], [0.0, 5.86, 15.86], [-2.07, 1.47, 15.86], [-2.07, 2.93, 17.94], [-4.15, 4.4, 17.94], [0.0, 5.86, 20.01], [-2.07, 1.47, 20.01], [-2.07, 2.93, 22.08], [-4.15, 4.4, 22.08], [-0.07, 5.83, 24.17], [1.99, 7.28, 24.09], [-2.1, 2.89, 26.06], [-4.12, 4.38, 26.07], [0.21, 5.26, 28.23], [-1.97, 2.24, 28.57], [-4.48, 10.73, 42.95], [-1.07, 1.73, 42.26], [2.84, 5.56, 40.24], [0.48, 7.22, 39.7], [-0.82, 1.56, 38.06], [-4.23, 10.54, 37.49], [0.64, 7.09, 35.48], [2.87, 5.55, 34.99], [-7.78, 6.49, 32.96], [-1.84, 2.28, 32.46], [3.0, 5.4, 30.78], [0.71, 7.15, 30.35], [-3.44, 3.4, 42.95], [-4.18, 6.13, 42.26], [-4.41, 4.09, 40.24], [-6.77, 5.75, 39.7], [-3.93, 5.96, 38.06], [-3.19, 3.21, 37.49], [-6.62, 5.63, 35.48], [-4.39, 4.08, 34.99], [-2.61, 5.01, 32.97], [-4.95, 6.69, 32.41], [-4.27, 3.97, 30.81], [-6.58, 5.64, 30.23], [-6.55, 7.8, 42.95], [1.0, 4.66, 42.26], [0.77, 2.63, 40.24], [-1.59, 4.29, 39.7], [1.25, 4.49, 38.06], [-6.3, 7.61, 37.49], [-1.44, 4.16, 35.48], [0.79, 2.62, 34.99], [-5.73, 9.41, 32.98], [0.21, 5.18, 32.41], [0.95, 2.53, 30.69], [-1.49, 4.11, 30.3], [-1.37, 6.33, 42.95], [-2.11, 9.06, 42.26], [-2.34, 7.02, 40.24], [-4.7, 8.68, 39.7], [-1.86, 8.89, 38.06], [-1.12, 6.14, 37.49], [-4.55, 8.56, 35.48], [-2.32, 7.02, 34.99], [-0.54, 7.95, 32.98], [-2.89, 9.62, 32.45], [-2.13, 6.9, 30.75], [-4.48, 8.56, 30.25]], "relaxed_positions_A": [[-4.14, 6.3, 8.1], [-2.06, 7.45, 7.45], [-2.07, 8.83, 9.55], [-4.14, 10.28, 9.72], [-4.14, 5.91, 11.78], [-2.07, 7.37, 11.69], [-2.07, 8.79, 13.79], [-4.15, 10.26, 13.79], [-4.15, 5.86, 15.86], [-2.07, 7.33, 15.86], [-2.07, 8.79, 17.94], [-4.15, 10.26, 17.94], [-4.15, 5.86, 20.01], [-2.07, 7.33, 20.01], [-2.07, 8.79, 22.08], [-4.15, 10.26, 22.08], [-4.06, 5.91, 24.1], [-2.05, 7.43, 24.31], [-2.25, 9.17, 26.26], [-4.42, 10.52, 26.09], [-3.11, 5.32, 28.25], [-2.82, 9.51, 28.79], [0.01, 0.44, 8.1], [-6.21, 7.45, 7.45], [2.08, 2.96, 9.55], [0.01, 4.42, 9.72], [0.0, 0.05, 11.78], [-6.21, 7.37, 11.69], [2.07, 2.93, 13.79], [0.0, 4.4, 13.79], [0.0, 0.0, 15.86], [-6.22, 7.33, 15.86], [2.07, 2.93, 17.94], [0.0, 4.4, 17.94], [0.0, 0.0, 20.01], [-6.22, 7.33, 20.01], [2.07, 2.93, 22.08], [0.0, 4.4, 22.08], [0.01, 0.12, 24.0], [-6.16, 7.32, 24.16], [-5.96, 8.51, 26.43], [0.17, 4.07, 26.04], [-0.02, 0.43, 28.09], [-5.14, 7.0, 28.45], [0.01, 6.3, 8.1], [-2.06, 1.59, 7.45], [-2.07, 2.96, 9.55], [-4.14, 4.42, 9.72], [0.0, 5.91, 11.78], [-2.07, 1.51, 11.69], [-2.07, 2.93, 13.79], [-4.15, 4.4, 13.79], [0.0, 5.86, 15.86], [-2.07, 1.47, 15.86], [-2.07, 2.93, 17.94], [-4.15, 4.4, 17.94], [0.0, 5.86, 20.01], [-2.07, 1.47, 20.01], [-2.07, 2.93, 22.08], [-4.15, 4.4, 22.08], [-0.06, 5.82, 24.2], [2.0, 7.28, 24.07], [-2.08, 2.89, 26.07], [-4.11, 4.36, 26.08], [0.18, 5.2, 28.27], [-2.03, 2.26, 28.59], [-4.48, 10.74, 42.97], [-1.08, 1.74, 42.28], [2.84, 5.57, 40.27], [0.48, 7.23, 39.73], [-0.83, 1.58, 38.09], [-4.23, 10.55, 37.51], [0.63, 7.11, 35.51], [2.86, 5.56, 35.01], [-7.8, 6.51, 32.97], [-1.86, 2.31, 32.48], [3.01, 5.42, 30.83], [0.7, 7.17, 30.34], [-3.45, 3.41, 42.97], [-4.19, 6.14, 42.28], [-4.42, 4.11, 40.27], [-6.78, 5.77, 39.73], [-3.93, 5.97, 38.09], [-3.2, 3.23, 37.51], [-6.62, 5.64, 35.51], [-4.39, 4.1, 35.01], [-2.63, 5.02, 32.99], [-4.99, 6.71, 32.45], [-4.26, 3.97, 30.84], [-6.58, 5.65, 30.27], [-6.56, 7.81, 42.97], [0.99, 4.67, 42.28], [0.76, 2.64, 40.27], [-1.59, 4.3, 39.73], [1.25, 4.51, 38.09], [-6.31, 7.62, 37.51], [-1.44, 4.17, 35.51], [0.79, 2.63, 35.01], [-5.73, 9.42, 33.0], [0.18, 5.22, 32.43], [0.95, 2.53, 30.72], [-1.49, 4.12, 30.32], [-1.37, 6.34, 42.97], [-2.11, 9.07, 42.28], [-2.34, 7.04, 40.27], [-4.7, 8.7, 39.73], [-1.86, 8.9, 38.09], [-1.13, 6.16, 37.51], [-4.55, 8.57, 35.51], [-2.32, 7.03, 35.01], [-0.52, 7.97, 33.02], [-2.91, 9.65, 32.49], [-2.12, 6.91, 30.84], [-4.48, 8.57, 30.26]], "largest_force_eV_per_A": 0.014}, "notes_on_the_results": {"warnings": ["The Fermi level has reached r²SCAN's own conduction band, whose carriers hold it back, so the barriers are less sure. The edges are read just behind the relaxed atoms.", "A negative barrier's size isn't reliable, since the edges were corrected after the charge had settled, and the k-mesh misses the band's extremum. It means that there is little or no barrier, and that the other is about the gap.", "TaSb₂ has few states at its Fermi level, which its faces, strain or doping can therefore move, and it's calculated without spin–orbit coupling.", "The joined cell has rearranged, moving an atom of S in CdS by 2.4 Å, and another search could end elsewhere.", "The crystals have begun to react or mix, and the values include that. These atoms have lost at least half of their shortest bonds to their own crystal, and are bonded to the other: 1 Cd of CdS (from S to Ta)."]}, "run_times": ["structure search with the learned potential PET-MAD and D3 (114 atoms): 244 s on 16 vCPUs (Intel Xeon).", "r²SCAN+rVV10 potentials and edges of a bulk crystal in our DFT code (2 atoms): 13 s on 16 vCPUs (Intel Xeon).", "HSE06 band edges of a bulk crystal in our DFT code (2 atoms): 7 s on 16 vCPUs (Intel Xeon).", "r²SCAN+rVV10 relaxation of a slab in our DFT code, 5 runs (48 to 114 atoms): 38 to 276 s each on 16 vCPUs (AMD EPYC).", "r²SCAN+rVV10 single point of a slab in our DFT code, 2 runs (114 atoms): 337 to 345 s each on 60 vCPUs (AMD EPYC, Intel Xeon).", "r²SCAN+rVV10 single point of a slab in our DFT code, 3 runs (48 to 66 atoms): 124 to 246 s each on 16 vCPUs (AMD EPYC)."]}